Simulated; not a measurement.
{"series": "Ordered monolayers: R = 11-hydroxyundecyl; bare TiN(100); 3.20 molecules per nm²", "what_changes": "the head", "about": "These values are gathered from the members' own records, and the series may have further members that aren't given here. A pair of members is compared in the methods that have both. The methods disagree on it if two put it in opposite orders, each by more than any stated margin, and it's otherwise too close to tell if one is within that margin. Signs are counted likewise. A percentage is null where the mean size is within the margin. Agreement between methods doesn't show that they're right.", "quantities": [{"quantity": "the energy of the equation, per molecule, in eV", "methods_and_checks": ["Plane-wave PAW DFT in VASP 6.6.1, at 0 K with no vibrations. rev-vdW-DF2 relaxed the structures, and r²SCAN+rVV10, optB88-vdW and BEEF-vdW are single points on those. These calculations missed our marks against measured monolayers, as their changes of work function are off by 69 to 87%, mostly too negative, and their energies are unchecked. A second, harder search of 55 random layers found a packing over 0.1 eV lower for 3 of them, by up to 0.3 eV (16%). It moved their changes of work function, which depend strongly on the packing, by about 0.14 eV (12%) on average, and by up to 1.6 eV."], "members": [{"member": "R–COOH → RCOO* + ½ H₂", "rev-vdW-DF2": -3.18, "r²SCAN+rVV10": -3.46, "optB88-vdW": -3.72, "BEEF-vdW": -2.83}, {"member": "R–PO(OH)₂ → RPO₃H* + ½ H₂", "rev-vdW-DF2": -3.89, "r²SCAN+rVV10": -4.25, "optB88-vdW": -4.46, "BEEF-vdW": -3.34}, {"member": "R–SH → RS* + ½ H₂", "rev-vdW-DF2": -2.1, "r²SCAN+rVV10": -2.29, "optB88-vdW": -2.56, "BEEF-vdW": -1.62}], "agreement": {"margin": 0.1, "all methods": {"on_each_member's_sign": {"agree": 3, "disagree": 0}, "on_each_pair's_order": {"agree": 3, "disagree": 0}}, "r²SCAN+rVV10 against rev-vdW-DF2": {"on_each_member's_sign": {"agree": 3, "disagree": 0}, "on_each_pair's_order": {"agree": 3, "disagree": 0}, "mean_difference": -0.277, "mean_absolute_difference_as_percent_of_the_mean_size": 9.1, "mean_absolute_difference_in_changes_between_members_as_percent_of_their_mean_size": 9.5}, "optB88-vdW against rev-vdW-DF2": {"on_each_member's_sign": {"agree": 3, "disagree": 0}, "on_each_pair's_order": {"agree": 3, "disagree": 0}, "mean_difference": -0.523, "mean_absolute_difference_as_percent_of_the_mean_size": 17.1, "mean_absolute_difference_in_changes_between_members_as_percent_of_their_mean_size": 6.1}, "BEEF-vdW against rev-vdW-DF2": {"on_each_member's_sign": {"agree": 3, "disagree": 0}, "on_each_pair's_order": {"agree": 3, "disagree": 0}, "mean_difference": 0.46, "mean_absolute_difference_as_percent_of_the_mean_size": 15.0, "mean_absolute_difference_in_changes_between_members_as_percent_of_their_mean_size": 11.2}}}, {"quantity": "the change of work function, in eV", "methods_and_checks": ["Plane-wave PAW DFT in VASP 6.6.1, at 0 K with no vibrations. rev-vdW-DF2 relaxed the structures, and r²SCAN+rVV10, optB88-vdW and BEEF-vdW are single points on those. These calculations missed our marks against measured monolayers, as their changes of work function are off by 69 to 87%, mostly too negative, and their energies are unchecked. A second, harder search of 55 random layers found a packing over 0.1 eV lower for 3 of them, by up to 0.3 eV (16%). It moved their changes of work function, which depend strongly on the packing, by about 0.14 eV (12%) on average, and by up to 1.6 eV."], "members": [{"member": "R–COOH → RCOO* + ½ H₂", "rev-vdW-DF2": -0.07, "r²SCAN+rVV10": 0.03, "optB88-vdW": -0.03, "BEEF-vdW": 0.06}, {"member": "R–PO(OH)₂ → RPO₃H* + ½ H₂", "rev-vdW-DF2": 0.95, "r²SCAN+rVV10": 1.08, "optB88-vdW": 0.99, "BEEF-vdW": 1.06}, {"member": "R–SH → RS* + ½ H₂", "rev-vdW-DF2": 1.0, "r²SCAN+rVV10": 1.18, "optB88-vdW": 1.04, "BEEF-vdW": 1.12}], "agreement": {"margin": 0.3, "all methods": {"on_each_member's_sign": {"agree": 2, "disagree": 0, "too_close_to_tell": 1}, "on_each_pair's_order": {"agree": 2, "disagree": 0, "too_close_to_tell": 1}}, "r²SCAN+rVV10 against rev-vdW-DF2": {"on_each_member's_sign": {"agree": 2, "disagree": 0, "too_close_to_tell": 1}, "on_each_pair's_order": {"agree": 2, "disagree": 0, "too_close_to_tell": 1}, "mean_difference": 0.137, "mean_absolute_difference_as_percent_of_the_mean_size": 20.3, "mean_absolute_difference_in_changes_between_members_as_percent_of_their_mean_size": 7.5}, "optB88-vdW against rev-vdW-DF2": {"on_each_member's_sign": {"agree": 2, "disagree": 0, "too_close_to_tell": 1}, "on_each_pair's_order": {"agree": 2, "disagree": 0, "too_close_to_tell": 1}, "mean_difference": 0.04, "mean_absolute_difference_as_percent_of_the_mean_size": 5.9, "mean_absolute_difference_in_changes_between_members_as_percent_of_their_mean_size": 0.0}, "BEEF-vdW against rev-vdW-DF2": {"on_each_member's_sign": {"agree": 2, "disagree": 0, "too_close_to_tell": 1}, "on_each_pair's_order": {"agree": 2, "disagree": 0, "too_close_to_tell": 1}, "mean_difference": 0.12, "mean_absolute_difference_as_percent_of_the_mean_size": 17.8, "mean_absolute_difference_in_changes_between_members_as_percent_of_their_mean_size": 1.9}}}]}